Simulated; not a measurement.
{"formula": "FrSbCl6", "space_group": "C2/c", "property": "effective masses", "method": {"name": "r²SCAN+rVV10 without spin–orbit coupling or phonons, as the bare bands' conductivity masses, averaged over each edge's carriers at 300 K", "program": "The DFT code and BoltzTraP2 26.3.1"}, "notes": ["A carrier's mass is the harmonic mean over directions.", "The distance to the next band is the least at one k-point, among the states within 0.1 eV of the edge.", "A density-of-states mass gives the effective density of states at 300 K, and can lie under the conductivity mass where a band isn't parabolic.", "Spin–orbit coupling on its heavy atoms can change the masses markedly.", "The remaining notes are on the crystal's structure and ground state.", "Rough estimates, from structures that learned potentials relaxed, put some other structures of this formula higher, and DFT didn't calculate them.", "Nearly all the compounds of Fr from which the hull is built are copies of like elements' compounds, so a missing competing phase is likelier than usual.", "The gap of a halide in r²SCAN+rVV10 is typically 25 to 35% too narrow, by our tests."], "caution": "Some of these results are doubtful; see the notes after them.", "structure": {"cell": {"a": 12.283, "b": 6.411, "c": 12.39, "beta": 102.4}, "sites": [["Fr", "4e", 0, 0.1216, 0.25], ["Sb", "4c", 0.25, 0.25, 0], ["Cl", "8f", 0.0761, 0.3785, 0.8944], ["Cl", "8f", 0.1566, 0.0554, 0.543], ["Cl", "8f", 0.215, 0.4207, 0.1611]], "relaxed_in": "r²SCAN+rVV10", "starting_structure": "a guess, made by putting other elements into another crystal's structure, with its cell estimated from like compounds, by learned potentials and a fit to DFT's volumes"}, "values": {"electron_mass_mₑ": 2.2, "electron_masses_by_direction_mₑ": {"normal to the bc plane": 1.3, "along b": 2.8, "along c": 4.0}, "electron_density_of_states_mass_mₑ": 1.8, "effective_density_of_conduction_states_at_300_K_per_cm3": 6.1e+19, "conduction_bottom_at": "Γ", "distance_to_the_next_conduction_band_eV": 0.0, "hole_mass_mₑ": 5.8, "hole_masses_by_direction_mₑ": {"at 19° from the normal to the ab plane": 3.1, "at 19° from a": 9.2, "along b": 11}, "hole_density_of_states_mass_mₑ": 5.6, "effective_density_of_valence_states_at_300_K_per_cm3": 3.3e+20, "valence_top_at": "Γ", "distance_to_the_next_valence_band_eV": 0.0}, "ground_state": {"method": "r²SCAN+rVV10", "program": "dft", "energy_above_hull_meV_per_atom": 0, "magnetic_order": "none"}, "notes_on_the_results": {"on_the_method": {"known_error": "We have no test on bands as narrow as its holes', whose masses depend strongly on the functional, and whose real carriers often hop as small polarons, while in our tests the electrons' masses of 12 semiconductors were 8% off HSE06's."}}, "run_times": {"this_property": ["r²SCAN+rVV10 single point with band energies, 5 runs (16 atoms, 24 k-points): from 25 s (bands at 36 k-points) to 1.8 min (bands at 320 k-points) on 16 vCPUs (Intel Xeon), summing to 6.1 min.", "BoltzTraP2, band interpolation and Boltzmann transport (16 atoms, 11 bands, 405 irreducible k-points): 8 s on 4 vCPUs (AMD EPYC).", "Together these used 98 vCPU-minutes."]}}